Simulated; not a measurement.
{"reaction": "MoOCl4 + HCl → Mo(OH)Cl5", "what": "Addition in the gas: the H–Cl bond of HCl adds across Mo=O, with Cl going to Mo.", "about": "One reaction of two uncharged molecules in the gas. The first is a precursor for atomic layer or chemical vapour deposition, a fragment of one or the product of its earlier exchanges, and the other a co-reactant, etchant, by-product or radical that it may meet. Such reactions run where doses overlap, and are only analogues of those on a surface. The reaction was listed by rule, so the same pair may react faster in another way, and its molecules may never have been made. Each is taken as a monomer, though some, such as BH3 and many of Al's, dimerise. Formulas show which atoms are joined, and no multiple bonds.", "method": {"program": "PySCF 2.15.1, in Gaussian basis sets with density fitting. Elements beyond Kr have scalar-relativistic core potentials, and lighter ones no relativity.", "search": "The learned potential OrbMol-v2 searched each molecule's shapes, conformers and spins. It sought the path from random guesses with the bonds half made, and by drawing the free molecules together, and followed each saddle down on both sides. Isomers of one complex are taken to interconvert freely.", "structures": "The lowest few forms of each molecule and the lowest path's saddles were relaxed in ωB97X-D3(BJ), in def2-TZVP with def2-SVP on C and H. So were that path's intermediates, and the reactants' complex and the deepest one where the potential binds them by over 34 kJ/mol, in one whole spin. That functional also gave the harmonic vibrations (by finite differences), the dipoles, the Mayer bond orders and the Hirshfeld charges, whose free atoms are spherical, spin-restricted Hartree–Fock ones.", "energies": "Single points on those structures in def2-TZVPD, with no counterpoise correction. ωB97M-V is the main method, and each molecule has the spin that is lowest in it. Open shells are unrestricted, and so is a singlet saddle, pair's complex or molecule with a partly filled d shell, where ωB97X-D3(BJ) finds that lower. Those states were tested for stability only in that functional, from which the others start. The d⁰ molecules of Cr, Ru and Os were tested too, unless a doubt says otherwise, but are taken as open shells only where all four functionals prefer that by 8 kJ/mol or more, since exact exchange favours it. Other singlet molecules are restricted and untested. r²SCAN has no exact exchange, and usually puts barriers too low. Spin–orbit coupling is left out, but for the levels of free O, OH and halogen atoms, which are from separate first-order PBE0 runs in our DFT code.", "CCSD(T)": "On restricted Hartree–Fock orbitals with a frozen core, in def2-TZVPP, plus MP2's change on going to def2-QZVPP. It isn't extrapolated to a complete basis. Transition metals' outer s and p shells, and the d shells of Ga to Br and In to I, are correlated in these valence bases with no counterpoise correction, which overbinds their saddles and complexes (by up to 26 kJ/mol, or 39%, in a few tests in MP2).", "thermal_terms": "Ideal gases at 1 bar, of rigid rotors with unscaled harmonic vibrations, each in one conformer. The entropy of modes under about 100 cm⁻¹ is damped by Grimme's formula. All the methods share these terms.", "rates": "Transition-state theory from the free reactants over each saddle, with Eckart's tunnelling. That is in series with their meeting, as hard spheres 5 Å across, and with the products' parting, by detailed balance with such a meeting (or for a single product, with its falling apart at kT/h). They're forward rates, in the limit of high pressure, with any complex in a steady state. An error of 10 kJ/mol changes one eightfold at 300 °C. The shared entropies' error can be tenfold too, and isn't in the spread."}, "known_errors": ["Against measurements on small molecules, ωB97M-V missed three of our five marks. Its reaction enthalpies are off by 7 kJ/mol on average (8%) in 27 cases with no transition metal, which passed, and by 20 (24%) in 14 with one, which missed. Its 16 rates of abstraction are off threefold on average, which passed. Its 12 other rates are off twentyfold, and their changes between like cases by 106%, which missed. The worst are its only two of transition metals: Ti(NMe2)4 with NH3 is ten million times too slow, for no known reason, and Fe(CO)4 with H2, which changes spin, 20,000 times too fast. Its 20 activation energies are off by 7 kJ/mol (42%), which missed. In that order CCSD(T), which lacks that Ti case, is off by 6%, 16%, elevenfold, eightfold and 21%. Four more cases have no calculated rate. Nearly all the rates are of silanes and germanes, and none is of Mo, W, Ru, Rh or Ir, nor of an exchange between centres, a silylation, an addition to an oxo or a transfer of O.", "In 47 random cases with a rate, most of them small, a separate search from other random starts gave one over ten times higher in 1 (2%), by 300,000 times, and over ten times lower in 2.", "DFT refines only the potential's lowest saddle for a stage, unless that fails. "], "molecules": {"MoOCl4": {"spin": "singlet", "charges_e": ["Mo +0.82"], "dipole_D": 0.01, "symmetry_number": 4}, "HCl": {"spin": "singlet", "reacting_bonds": ["H–Cl 1.28 Å, order 0.99"], "dipole_D": 1.26, "symmetry_number": 1}, "Mo(OH)Cl5": {"spin": "singlet", "reacting_bonds": ["Mo–Cl 2.35 Å, order 1.02", "H–O 0.97 Å, order 0.92"], "charges_e": ["Mo +0.78"], "dipole_D": 1.79, "symmetry_number": 1}}, "the_parted_bond_in_the_product": "H–Cl 2.47 Å, order 0.02", "reaction_enthalpy_at_298_K_kJ_mol": {"ωB97M-V": 93.1, "PW6B95-D3(BJ)": 70.2, "PBE0-D3(BJ)": 69.5, "r²SCAN-D4": 57.0, "CCSD(T)": 98.5, "range": "41.5 kJ/mol, 53% of their mean size", "signs": "agree"}, "of_which_zero_point_kJ_mol": 12.1, "reaction_entropy_at_298_K_J_mol_K": -133.4, "ωB97M-V_reaction_free_energy_at_1_bar_kJ_mol": {"100 °C": 143.3, "200 °C": 157.0, "300 °C": 170.6, "400 °C": 184.2}, "paths": [{"whole_spin": "singlet", "tries": 192, "path": "The lowest found. A lower one may exist.", "stages": [{"saddle_between": "the reactants' complex and the product, by descents in DFT", "imaginary_mode_cm-1": "1214i", "enthalpy_over_the_free_reactants_at_298_K_kJ_mol": {"ωB97M-V": 119.2, "PW6B95-D3(BJ)": 102.0, "PBE0-D3(BJ)": 95.2, "r²SCAN-D4": 82.1, "CCSD(T)": 117.0, "range": "37.1 kJ/mol, 36% of their mean size", "signs": "agree"}, "of_which_zero_point_kJ_mol": 0.1, "entropy_at_298_K_J_mol_K": -143.4, "parting": ["H–Cl 1.59 Å, order 0.46"], "forming": ["Mo–Cl 2.61 Å, order 0.68", "H–O 1.18 Å, order 0.47"], "charge_on_the_first_reactants_atoms_e": 0.04, "structure_Å": "Mo 0.00 0.00 0.00; Cl 0.41 1.70 1.44; Cl 1.81 -1.10 0.61; Cl -0.42 -1.41 -1.73; Cl 0.73 1.45 -1.61; O -1.29 -0.65 0.97; Cl -2.26 1.18 -0.56; H -2.16 0.03 0.54"}]}], "rates": {"°C": [100, 200, 300, 400], "log10_rate_constant_cm3_per_molecule_and_s": {"ωB97M-V": [-30.2, -26.6, -24.3, -22.6], "PW6B95-D3(BJ)": [-27.8, -24.7, -22.7, -21.3], "PBE0-D3(BJ)": [-26.8, -24.0, -22.1, -20.7], "r²SCAN-D4": [-25.0, -22.6, -20.9, -19.7], "CCSD(T)": [-29.9, -26.4, -24.1, -22.4], "range": [5.2, 4.0, 3.4, 2.9]}, "ωB97M-V_log10_chance_per_collision": [-20.8, -17.3, -15.0, -13.3], "ωB97M-V_limited_at_300_°C_by": "a saddle", "ωB97M-V_tunnelling_factor_at_the_highest_saddle": [2.6, 1.8, 1.5, 1.3]}, "doubts": ["A single product has to lose its energy in collisions, so at a reactor's low pressure the rate can be far lower, or the product may fall apart in another way."], "run_times": ["search over shapes, conformers and spins, with the learned potential OrbMol-v2, 3 runs (2 to 8 atoms): 10 to 31 s each on 4 vCPUs (AMD EPYC).", "ωB97X-D3(BJ) relaxations and vibrations, and single points in four functionals, in PySCF, 2 runs (6 to 8 atoms): 326 to 555 s each on 8 vCPUs (AMD EPYC).", "ωB97X-D3(BJ) relaxations and vibrations, and single points in four functionals, in PySCF (2 atoms): 8 s on 4 vCPUs (AMD EPYC).", "search for a reaction's path, with the learned potential OrbMol-v2, 2 runs (8 atoms): 78 to 322 s each on 16 vCPUs (AMD EPYC, Intel Xeon).", "ωB97X-D3(BJ) saddle search and vibrations, and single points in four functionals, in PySCF (8 atoms): 1,472 s on 8 vCPUs (AMD EPYC).", "CCSD(T) in a triple-zeta basis, and MP2 in that and a quadruple-zeta one, in PySCF, 2 runs (8 atoms): 1,713 to 1,835 s each on 16 vCPUs (AMD EPYC, Intel Xeon).", "CCSD(T) in a triple-zeta basis, and MP2 in that and a quadruple-zeta one, in PySCF (6 atoms): 504 s on 8 vCPUs (AMD EPYC).", "CCSD(T) in a triple-zeta basis, and MP2 in that and a quadruple-zeta one, in PySCF (2 atoms): 4 s on 4 vCPUs (AMD EPYC)."]}